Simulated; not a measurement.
{"series": "Selective deposition: MoOF₄ [tetrafluorooxomolybdenum] on a layer of SiMe₃(NMe₂) [(dimethylamino)trimethylsilane] on each surface", "what_changes": "the surface", "about": "These values are gathered from the members' own records, and the series may have further members that aren't given here. A pair of members is compared in the methods that have both. The methods disagree on it if two put it in opposite orders, each by more than any stated margin, and it's otherwise too close to tell if one is within that margin. Signs are counted likewise. A percentage is null where the mean size is within the margin. Agreement between methods doesn't show that they're right.", "quantities": [{"quantity": "the whole precursor's adsorption energy on the full layer, in eV", "methods_and_checks": ["Plane-wave PAW DFT on slabs in the DFT code. Learned potentials proposed the structures, r²SCAN+rVV10 converged them, and any other method is a single point on those. Energies have no zero-point terms. Each member has the fastest of its searched reactions, by transition-state theory at 250 °C and 10 Pa, so the sort can change along the series. A product can fall back until its by-product leaves, or until a further step uses it up, which is assumed to take a second. An H atom that splits off an arriving molecule on a metal is assumed not to return. The layer is one packing in a small periodic cell, on an ideal slab, and a missing molecule repeats in every cell. A real layer has a range of gaps, and boundaries and dirt, and can spread aside to make room. A co-reactant can also change it, as by hydrolysing a silane's remaining ligands. So these numbers don't say whether a real film grows. No barrier in a layer has been checked against a measurement. Forty cases on layers were searched again, from another seed and with twice the effort. In r²SCAN+rVV10, 76 bound states moved by 0.06 eV on average (5% of the binding), and three were lower by 0.2 to 0.9 eV. 126 reactions' tops moved by 0.15 eV (13% of their mean distance from the gas's level): 12 were lower by 0.2 to 1.3 eV, and 14 higher by 0.2 to 1.0. So the fastest rate at 250 °C moved over a hundredfold on 17 of 75 faces. Both searches share their potentials and their rules for sites, and can miss the same path. These are calculated steps on ideal slabs, and no forecast of whether or where a film grows, even where the methods agree. A rule that we built on such steps called 22 of 50 published cases of selective deposition rightly (44%), where always saying “no selectivity” gets 25."], "members": [{"member": "amorphous Al₂O₃ with 7.2 OH per nm²", "r²SCAN+rVV10": -0.81, "rev-vdW-DF2": -0.44, "optB88-vdW": -0.73, "HSE06-D3(BJ)": -0.72}, {"member": "amorphous SiO₂ with 4.1 OH per nm²", "r²SCAN+rVV10": -0.51, "rev-vdW-DF2": -0.4, "optB88-vdW": -0.58, "HSE06-D3(BJ)": -0.54, "ωB97M-V": -0.49}, {"member": "bare Mo(110)", "r²SCAN+rVV10": -3.78, "rev-vdW-DF2": -2.96, "optB88-vdW": -3.16}, {"member": "bare W(110)", "r²SCAN+rVV10": -2.01, "rev-vdW-DF2": -1.43, "optB88-vdW": -1.66}], "agreement": {"margin": 0.1, "all methods": {"on_each_member's_sign": {"agree": 4, "disagree": 0}, "on_each_pair's_order": {"agree": 5, "disagree": 0, "too_close_to_tell": 1}}, "rev-vdW-DF2 against r²SCAN+rVV10": {"on_each_member's_sign": {"agree": 4, "disagree": 0}, "on_each_pair's_order": {"agree": 5, "disagree": 0, "too_close_to_tell": 1}, "mean_difference": 0.47, "mean_absolute_difference_as_percent_of_the_mean_size": 26.4, "mean_absolute_difference_in_changes_between_members_as_percent_of_their_mean_size": 21.3}, "optB88-vdW against r²SCAN+rVV10": {"on_each_member's_sign": {"agree": 4, "disagree": 0}, "on_each_pair's_order": {"agree": 6, "disagree": 0}, "mean_difference": 0.245, "mean_absolute_difference_as_percent_of_the_mean_size": 15.8, "mean_absolute_difference_in_changes_between_members_as_percent_of_their_mean_size": 21.3}, "HSE06-D3(BJ) against r²SCAN+rVV10": {"on_each_member's_sign": {"agree": 2, "disagree": 0}, "on_each_pair's_order": {"agree": 1, "disagree": 0}, "mean_difference": 0.03, "mean_absolute_difference_as_percent_of_the_mean_size": 9.1, "mean_absolute_difference_in_changes_between_members_as_percent_of_their_mean_size": 40.0}}}, {"quantity": "the energy of the fastest reaction's top on the full layer, from the reactants, in eV", "methods_and_checks": ["Plane-wave PAW DFT on slabs in the DFT code. Learned potentials proposed the structures, r²SCAN+rVV10 converged them, and any other method is a single point on those. Energies have no zero-point terms. Each member has the fastest of its searched reactions, by transition-state theory at 250 °C and 10 Pa, so the sort can change along the series. A product can fall back until its by-product leaves, or until a further step uses it up, which is assumed to take a second. An H atom that splits off an arriving molecule on a metal is assumed not to return. The layer is one packing in a small periodic cell, on an ideal slab, and a missing molecule repeats in every cell. A real layer has a range of gaps, and boundaries and dirt, and can spread aside to make room. A co-reactant can also change it, as by hydrolysing a silane's remaining ligands. So these numbers don't say whether a real film grows. No barrier in a layer has been checked against a measurement. Forty cases on layers were searched again, from another seed and with twice the effort. In r²SCAN+rVV10, 76 bound states moved by 0.06 eV on average (5% of the binding), and three were lower by 0.2 to 0.9 eV. 126 reactions' tops moved by 0.15 eV (13% of their mean distance from the gas's level): 12 were lower by 0.2 to 1.3 eV, and 14 higher by 0.2 to 1.0. So the fastest rate at 250 °C moved over a hundredfold on 17 of 75 faces. Both searches share their potentials and their rules for sites, and can miss the same path. These are calculated steps on ideal slabs, and no forecast of whether or where a film grows, even where the methods agree. A rule that we built on such steps called 22 of 50 published cases of selective deposition rightly (44%), where always saying “no selectivity” gets 25."], "members": [{"member": "amorphous Al₂O₃ with 7.2 OH per nm²", "note": "O–H* + MoOF₄ → O–MoOF₃* + HF. Somewhere on its path other bonds changed too, or an inhibitor was pushed up.", "r²SCAN+rVV10": 0.29, "rev-vdW-DF2": 0.46, "optB88-vdW": 0.17, "HSE06-D3(BJ)": 0.38}, {"member": "amorphous SiO₂ with 4.1 OH per nm²", "note": "O–[C₃H₉Si]* + MoOF₄ → O–MoOF₃* + [C₃H₉Si]F, where the inhibitor's group is in square brackets.", "r²SCAN+rVV10": 0.55, "rev-vdW-DF2": 0.83, "optB88-vdW": 0.58, "HSE06-D3(BJ)": 0.7, "ωB97M-V": 0.51}, {"member": "bare Mo(110)", "note": "MoOF₄ → MoOF₃* + F*. Somewhere on its path inhibitors have moved across the face, with no barrier calculated for that.", "r²SCAN+rVV10": -3.65, "rev-vdW-DF2": -2.92, "optB88-vdW": -3.09}, {"member": "bare W(110)", "note": "No further reaction was searched, since in the learned potential the precursor reacts freely with the face itself. The products of scission of its Mo–O bond didn't keep their bonds as DFT relaxed them."}], "agreement": {"margin": 0.1, "all methods": {"on_each_member's_sign": {"agree": 3, "disagree": 0}, "on_each_pair's_order": {"agree": 3, "disagree": 0}}, "rev-vdW-DF2 against r²SCAN+rVV10": {"on_each_member's_sign": {"agree": 3, "disagree": 0}, "on_each_pair's_order": {"agree": 3, "disagree": 0}, "mean_difference": 0.393, "mean_absolute_difference_as_percent_of_the_mean_size": 26.3, "mean_absolute_difference_in_changes_between_members_as_percent_of_their_mean_size": 13.3}, "optB88-vdW against r²SCAN+rVV10": {"on_each_member's_sign": {"agree": 3, "disagree": 0}, "on_each_pair's_order": {"agree": 3, "disagree": 0}, "mean_difference": 0.157, "mean_absolute_difference_as_percent_of_the_mean_size": 15.8, "mean_absolute_difference_in_changes_between_members_as_percent_of_their_mean_size": 16.2}, "HSE06-D3(BJ) against r²SCAN+rVV10": {"on_each_member's_sign": {"agree": 2, "disagree": 0}, "on_each_pair's_order": {"agree": 1, "disagree": 0}, "mean_difference": 0.12, "mean_absolute_difference_as_percent_of_the_mean_size": 28.6, "mean_absolute_difference_in_changes_between_members_as_percent_of_their_mean_size": 23.1}}}, {"quantity": "the whole precursor's adsorption energy on the layer with one molecule missing, in eV", "methods_and_checks": ["Plane-wave PAW DFT on slabs in the DFT code. Learned potentials proposed the structures, r²SCAN+rVV10 converged them, and any other method is a single point on those. Energies have no zero-point terms. Each member has the fastest of its searched reactions, by transition-state theory at 250 °C and 10 Pa, so the sort can change along the series. A product can fall back until its by-product leaves, or until a further step uses it up, which is assumed to take a second. An H atom that splits off an arriving molecule on a metal is assumed not to return. The layer is one packing in a small periodic cell, on an ideal slab, and a missing molecule repeats in every cell. A real layer has a range of gaps, and boundaries and dirt, and can spread aside to make room. A co-reactant can also change it, as by hydrolysing a silane's remaining ligands. So these numbers don't say whether a real film grows. No barrier in a layer has been checked against a measurement. Forty cases on layers were searched again, from another seed and with twice the effort. In r²SCAN+rVV10, 76 bound states moved by 0.06 eV on average (5% of the binding), and three were lower by 0.2 to 0.9 eV. 126 reactions' tops moved by 0.15 eV (13% of their mean distance from the gas's level): 12 were lower by 0.2 to 1.3 eV, and 14 higher by 0.2 to 1.0. So the fastest rate at 250 °C moved over a hundredfold on 17 of 75 faces. Both searches share their potentials and their rules for sites, and can miss the same path. These are calculated steps on ideal slabs, and no forecast of whether or where a film grows, even where the methods agree. A rule that we built on such steps called 22 of 50 published cases of selective deposition rightly (44%), where always saying “no selectivity” gets 25."], "members": [{"member": "amorphous Al₂O₃ with 7.2 OH per nm²", "r²SCAN+rVV10": -1.48, "rev-vdW-DF2": -1.22, "optB88-vdW": -1.47, "HSE06-D3(BJ)": -1.47}, {"member": "amorphous SiO₂ with 4.1 OH per nm²", "r²SCAN+rVV10": -0.84, "rev-vdW-DF2": -0.63, "optB88-vdW": -0.82, "HSE06-D3(BJ)": -0.79, "ωB97M-V": -0.82}, {"member": "bare Mo(110)", "r²SCAN+rVV10": -4.46, "rev-vdW-DF2": -3.82, "optB88-vdW": -3.95}, {"member": "bare W(110)", "r²SCAN+rVV10": -4.7, "rev-vdW-DF2": -4.09, "optB88-vdW": -4.22}], "agreement": {"margin": 0.1, "all methods": {"on_each_member's_sign": {"agree": 4, "disagree": 0}, "on_each_pair's_order": {"agree": 6, "disagree": 0}}, "rev-vdW-DF2 against r²SCAN+rVV10": {"on_each_member's_sign": {"agree": 4, "disagree": 0}, "on_each_pair's_order": {"agree": 6, "disagree": 0}, "mean_difference": 0.43, "mean_absolute_difference_as_percent_of_the_mean_size": 15.0, "mean_absolute_difference_in_changes_between_members_as_percent_of_their_mean_size": 11.3}, "optB88-vdW against r²SCAN+rVV10": {"on_each_member's_sign": {"agree": 4, "disagree": 0}, "on_each_pair's_order": {"agree": 6, "disagree": 0}, "mean_difference": 0.255, "mean_absolute_difference_as_percent_of_the_mean_size": 8.9, "mean_absolute_difference_in_changes_between_members_as_percent_of_their_mean_size": 13.5}, "HSE06-D3(BJ) against r²SCAN+rVV10": {"on_each_member's_sign": {"agree": 2, "disagree": 0}, "on_each_pair's_order": {"agree": 1, "disagree": 0}, "mean_difference": 0.03, "mean_absolute_difference_as_percent_of_the_mean_size": 2.6, "mean_absolute_difference_in_changes_between_members_as_percent_of_their_mean_size": 6.2}}}, {"quantity": "the energy of the fastest reaction's top on the layer with one molecule missing, from the reactants, in eV", "methods_and_checks": ["Plane-wave PAW DFT on slabs in the DFT code. Learned potentials proposed the structures, r²SCAN+rVV10 converged them, and any other method is a single point on those. Energies have no zero-point terms. Each member has the fastest of its searched reactions, by transition-state theory at 250 °C and 10 Pa, so the sort can change along the series. A product can fall back until its by-product leaves, or until a further step uses it up, which is assumed to take a second. An H atom that splits off an arriving molecule on a metal is assumed not to return. The layer is one packing in a small periodic cell, on an ideal slab, and a missing molecule repeats in every cell. A real layer has a range of gaps, and boundaries and dirt, and can spread aside to make room. A co-reactant can also change it, as by hydrolysing a silane's remaining ligands. So these numbers don't say whether a real film grows. No barrier in a layer has been checked against a measurement. Forty cases on layers were searched again, from another seed and with twice the effort. In r²SCAN+rVV10, 76 bound states moved by 0.06 eV on average (5% of the binding), and three were lower by 0.2 to 0.9 eV. 126 reactions' tops moved by 0.15 eV (13% of their mean distance from the gas's level): 12 were lower by 0.2 to 1.3 eV, and 14 higher by 0.2 to 1.0. So the fastest rate at 250 °C moved over a hundredfold on 17 of 75 faces. Both searches share their potentials and their rules for sites, and can miss the same path. These are calculated steps on ideal slabs, and no forecast of whether or where a film grows, even where the methods agree. A rule that we built on such steps called 22 of 50 published cases of selective deposition rightly (44%), where always saying “no selectivity” gets 25."], "members": [{"member": "amorphous Al₂O₃ with 7.2 OH per nm²", "note": "O–H* + MoOF₄ → O–MoOF₃* + HF.", "r²SCAN+rVV10": -0.76, "rev-vdW-DF2": -0.56, "optB88-vdW": -0.76, "HSE06-D3(BJ)": -0.71}, {"member": "amorphous SiO₂ with 4.1 OH per nm²", "note": "O–H* + MoOF₄ → O–MoOF₃* + HF.", "r²SCAN+rVV10": 0.16, "rev-vdW-DF2": 0.32, "optB88-vdW": 0.16, "HSE06-D3(BJ)": 0.22, "ωB97M-V": 0.25}, {"member": "bare Mo(110)", "note": "MoOF₄ → MoOF₃* + F*. It's taken to have no barrier, which DFT didn't test."}, {"member": "bare W(110)", "note": "MoOF₄ → its products* (Mo–F parted). It's taken to have no barrier, which DFT didn't test."}], "agreement": {"margin": 0.1, "all methods": {"on_each_member's_sign": {"agree": 2, "disagree": 0}, "on_each_pair's_order": {"agree": 1, "disagree": 0}}, "rev-vdW-DF2 against r²SCAN+rVV10": {"on_each_member's_sign": {"agree": 2, "disagree": 0}, "on_each_pair's_order": {"agree": 1, "disagree": 0}, "mean_difference": 0.18, "mean_absolute_difference_as_percent_of_the_mean_size": 39.1, "mean_absolute_difference_in_changes_between_members_as_percent_of_their_mean_size": 4.3}, "optB88-vdW against r²SCAN+rVV10": {"on_each_member's_sign": {"agree": 2, "disagree": 0}, "on_each_pair's_order": {"agree": 1, "disagree": 0}, "mean_difference": 0.0, "mean_absolute_difference_as_percent_of_the_mean_size": 0.0, "mean_absolute_difference_in_changes_between_members_as_percent_of_their_mean_size": 0.0}, "HSE06-D3(BJ) against r²SCAN+rVV10": {"on_each_member's_sign": {"agree": 2, "disagree": 0}, "on_each_pair's_order": {"agree": 1, "disagree": 0}, "mean_difference": 0.055, "mean_absolute_difference_as_percent_of_the_mean_size": 12.0, "mean_absolute_difference_in_changes_between_members_as_percent_of_their_mean_size": 1.1}}}]}